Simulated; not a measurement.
{"title": "Diffusion of C through Co, as an interstitial", "series": ["C in elemental metals, between the sites", "Light impurities in Co, between the sites"], "method": "Plane-wave PAW DFT in VASP 6.6.1, in a neutral periodic cell of the ideal crystal, of fixed size, with no spin–orbit coupling. The crystal is treated as wholly ferromagnetic, even above its Curie point, and RPBE leads since r²SCAN overstates such metals' magnetism. No other magnetic order was tried. The learned potentials PET-OMat-S 1.0 and PET-MAD-S 1.6 proposed structures and shaped the optimiser's steps, and give none of the values. RPBE relaxed them with quicker settings: a coarse 3×3×2 k-mesh, a smearing of 0.2 eV, a cutoff of 400 eV, and softer PAW datasets, some with fewer semicore shells. Those also gave the guest's force constants, by central differences with the host held still. Its final energies are single points at 500 eV, with the recommended or harder datasets, on a 6×6×5 mesh in the coarse mesh's density (Harris's energy), extrapolated from a smearing of 0.1 eV to none. For those each structure was given any symmetry that it had within 0.1 Å, and stretched to those datasets' lattice, which was relaxed at 800 eV. r²SCAN and PBEsol gave single points at those structures on the coarse mesh, stretched to each one's own lattice, and take RPBE's correction for the mesh and its force constants. Each relaxed its own gases and elements.", "search": "Between them the potentials found 6 forms and tried 44 paths. RPBE's runs on those that could matter numbered 8 for single points, 1 for relaxations and 3 for searches for saddles. Each new saddle that converged was followed down to its ends. Twenty random cases were searched again, harder and from another seed but with the same potentials. They gave no path that was over 0.02 eV (1%) lower. The guest may push out a host atom that stays near, but the crystal has no other defect. In a real film, grain boundaries are often much faster than the lattice.", "definitions": "A migration barrier is the highest saddle of the lowest path found on which the guest can travel without end in those directions, over its lowest form. Directions are on the conventional cell's three axes. The diffusivity is a lone interstitial's, from harmonic transition-state theory for each hop found, summed over the crystal's network of them. It counts only the guest's own vibrations, and leaves out the host's, tunnelling, recrossing, expansion, melting and changes of phase. The theory fails where a barrier is under a few kT, and an error of 0.1 eV is 0.75 decades at 400 °C. The activation energy and D₀ are those of the tangent to ln D against 1/kT. The permeability is the interstitials' steady flux times a film's thickness, with 1 bar of each named gas on one side and no guest on the other. It assumes a dilute solution, surfaces in equilibrium with the gases, and that no compound of the guest forms, so under a reactive gas it's only a coefficient, to be scaled down to the guest's real activity. A relaxation volume is the defect's swelling of the crystal at a fixed shape: the rise in the cell's pressure times its volume, over the bulk modulus for an even scaling of the perfect crystal. A free crystal's can differ much where the crystal is anisotropic or its atoms shift under pressure, and a small one even in sign. The strain energy is roughly what the even swelling would release, and hasn't been taken off.", "known_errors": "The main method was set against measurements of B, C, N or O in metals, few of which are the metals of chips: 17 activation energies were off by 11% on average (0.16 eV, at worst 0.59, and 8 too high), and their changes between hosts by 43%, with the right sign in 26 of the 27 large ones; 14 diffusivities were off by 1.3 decades on average (at worst 2.8, and 2 too high). That missed our marks for the diffusivities. Any other quantity here is unchecked. In tests, a still finer mesh moved barriers by up to 0.04 eV (3%) in eight cases, harder datasets at 600 eV by up to 0.01 eV (1%) in six, and a self-consistent density by as much in five. The fine mesh's own correction can be 0.2 eV (about 10%), so the path that the coarse one chose may not be quite the lowest. The cell's size wasn't tested. Relaxation volumes come from the coarse mesh, and were up to 12% off for five interstitials, and probably about 20% for copper's vacancy, though one doubtful test gave 50%. A hop that seemed to lie well under the highest had only one single point, which can miss its top.", "host": {"name": "Co", "structure": "hexagonal close-packed", "space_group": "P6_3/mmc (194)", "RPBE lattice constants, Å": [2.516, 2.516, 4.067], "RPBE bulk modulus, under a uniform stretch with no relaxation, GPa": 189, "supercell": "96 sites, about 10 Å or more from their images", "moment, μB per atom": {"RPBE": 1.67, "r²SCAN": 1.8, "PBEsol": 1.56}}, "traps": "In RPBE, a vacancy binds this guest by 0.24 eV. Such traps lower the effective diffusivity, but not the steady permeation by interstitials.", "values": {"migration barrier within the (0 0 1) plane, eV": {"static": {"RPBE": 1.28, "r²SCAN": 1.23, "PBEsol": 1.42}, "with zero-point energies": {"RPBE": 1.24, "r²SCAN": 1.19, "PBEsol": 1.38}}, "migration barrier in all three dimensions, eV": {"static": {"RPBE": 1.6, "r²SCAN": 1.84, "PBEsol": 1.76}, "with zero-point energies": {"RPBE": 1.56, "r²SCAN": 1.81, "PBEsol": 1.73}}, "agreement": "RPBE, r²SCAN and PBEsol put the lowest static barrier from 1.23 to 1.42 eV, a spread of 15% of RPBE's value.", "diffusivity in the fastest direction": {"direction, in RPBE at 400 °C": "within the (0 0 1) plane", "log₁₀ D, with D in m²/s": {"100 °C": {"RPBE": -22.8, "r²SCAN": -22.1, "PBEsol": -24.8}, "400 °C": {"RPBE": -15.1, "r²SCAN": -14.8, "PBEsol": -16.2}, "800 °C": {"RPBE": -11.6, "r²SCAN": -11.3, "PBEsol": -12.3}}, "activation energy at 400 °C, eV": {"RPBE": 1.27, "r²SCAN": 1.22, "PBEsol": 1.42}, "log₁₀ D₀ at 400 °C, with D₀ in m²/s": {"RPBE": -5.6, "r²SCAN": -5.6, "PBEsol": -5.6}}, "diffusivity in the slowest direction": {"direction, in RPBE at 400 °C": "along [0 0 1]", "log₁₀ D, with D in m²/s": {"100 °C": {"RPBE": -27.4, "r²SCAN": -30.8, "PBEsol": -29.7}, "400 °C": {"RPBE": -17.9, "r²SCAN": -19.7, "PBEsol": -19.1}, "800 °C": {"RPBE": -13.5, "r²SCAN": -14.6, "PBEsol": -14.2}}, "activation energy at 400 °C, eV": {"RPBE": 1.59, "r²SCAN": 1.84, "PBEsol": 1.75}, "log₁₀ D₀ at 400 °C, with D₀ in m²/s": {"RPBE": -6.0, "r²SCAN": -6.0, "PBEsol": -6.0}}, "log₁₀ of the permeability in the fastest direction, in atoms m⁻¹ s⁻¹": {"under CH₄ and H₂": {"100 °C": {"RPBE": -13.1, "r²SCAN": -16.5, "PBEsol": -11.9}, "400 °C": {"RPBE": 5.4, "r²SCAN": 3.6, "PBEsol": 6.1}, "800 °C": {"RPBE": 14.2, "r²SCAN": 13.1, "PBEsol": 14.7}}}}, "the lowest form, in RPBE": {"form": "The guest lies 1.77 Å from the nearest site, which is one of Co.", "guest's nearest atoms' distances, Å": {"Co": [1.86, 1.86, 1.86, 1.86, 1.86, 1.86]}, "guest's Bader charge, e": -0.92, "guest's Bader volume, Å³": 7.3, "guest's moment, μB": -0.1, "change in the cell's moment, μB": -2.2, "quanta of the guest's vibrations, meV": [77, 77, 79], "relaxation volume, Å³": 6.6, "strain energy of the fixed cell, eV": 0.02, "atoms around the guest (x y z from it, Å)": "Co 0.00 1.52 -1.07; Co -1.32 -0.76 -1.07; Co 1.32 -0.76 -1.07; Co -1.32 0.76 1.07; Co 1.32 0.76 1.07; Co 0.00 -1.52 1.07; Co -2.54 1.47 -1.03; Co 2.54 1.47 -1.03; Co 0.00 -2.94 -1.03; Co 0.00 2.94 1.03; Co 2.54 -1.47 1.03; Co -2.54 -1.47 1.03; Co 0.00 1.47 3.07; Co -1.27 -0.73 3.07; Co 1.27 -0.73 3.07; Co -1.27 0.73 -3.07; Co 1.27 0.73 -3.07; Co 0.00 -1.47 -3.07"}, "the highest saddle for travel within the (0 0 1) plane, in RPBE": {"on a hop in which": "the guest moves 2.52 Å", "form": "The guest lies 1.25 Å from the nearest site, which is one of Co.", "guest's nearest atoms' distances, Å": {"Co": [1.73, 1.73, 2.06, 2.06, 2.06, 2.06]}, "guest's Bader charge, e": -0.85, "guest's Bader volume, Å³": 7.9, "guest's moment, μB": -0.1, "change in the cell's moment, μB": -2.3, "quanta of the guest's vibrations across the path, meV": [34, 119], "relaxation volume, Å³": 8.2, "strain energy of the fixed cell, eV": 0.04, "atoms around the guest (x y z from it, Å)": "Co 0.93 0.53 -1.35; Co -0.93 -0.53 1.35; Co -0.56 -1.74 -0.97; Co -1.78 0.38 -0.97; Co 0.56 1.74 0.97; Co 1.78 -0.38 0.97; Co -0.60 2.59 -1.05; Co 1.94 -1.81 -1.05; Co -1.94 1.81 1.05; Co 0.60 -2.59 1.05; Co 0.59 0.34 3.10; Co -0.59 -0.34 -3.10; Co 1.95 2.63 -1.03; Co 3.26 0.38 -1.03; Co -1.95 -2.63 1.03; Co -3.26 -0.38 1.03"}, "the highest saddle for travel in all three dimensions, in RPBE": {"on a hop in which": "the guest moves 1.77 Å", "form": "The guest lies 1.37 Å from the nearest site, which is one of Co.", "guest's nearest atoms' distances, Å": {"Co": [1.73, 1.73, 1.83, 1.85]}, "guest's Bader charge, e": -0.74, "guest's Bader volume, Å³": 7.8, "guest's moment, μB": -0.1, "change in the cell's moment, μB": -2.9, "quanta of the guest's vibrations across the path, meV": [66, 98], "relaxation volume, Å³": 8.8, "strain energy of the fixed cell, eV": 0.04, "atoms around the guest (x y z from it, Å)": "Co -1.25 1.10 0.48; Co 0.33 -1.63 0.48; Co 0.30 0.17 -1.80; Co 1.58 0.91 0.34; Co 0.24 0.14 2.30; Co -2.19 -1.27 0.36; Co -2.24 0.18 -1.69; Co -0.97 -2.03 -1.69; Co -0.98 2.38 -1.70; Co 1.57 -2.04 -1.70; Co 0.27 3.10 0.35; Co 2.82 -1.32 0.35; Co 2.81 0.16 -1.71; Co 1.54 2.36 -1.71; Co -2.29 0.15 2.43; Co -1.01 -2.05 2.43"}, "path": {"about": "These hops can be repeated without end, with any steps between forms that differ by under 0.35 Å, which are taken to have no barrier and aren't listed. Energies here are RPBE's with the quicker settings, which can be 0.1 eV or more off, over form A, which is the lowest. A form with no energy wasn't fully relaxed in DFT, and its shape may be a learned potential's.", "forms": {"A": {"energy, eV": 0.0, "form": "The guest lies 1.77 Å from the nearest site, which is one of Co.", "guest's nearest atoms' distances, Å": {"Co": [1.86, 1.86, 1.86, 1.86, 1.86, 1.86]}}}, "hops": [{"from": "A", "to": "A", "in which": "the guest moves 2.52 Å", "top, eV": 1.27}]}, "run_times": ["a perfect crystal, relaxed in r²SCAN in VASP, 3 runs (2 atoms): 68 to 415 s each on 32 vCPUs (AMD EPYC).", "a perfect crystal, relaxed in PBEsol in VASP, 3 runs (2 atoms): 49 to 154 s each on 32 vCPUs (AMD EPYC).", "a perfect crystal, relaxed in RPBE in VASP, 4 runs (2 atoms): 35 to 282 s each on 32 vCPUs (AMD EPYC, Intel Xeon).", "a reference gas, relaxed in r²SCAN in VASP, with its vibrations, 2 runs (2 to 5 atoms): 197 to 443 s each on 16 vCPUs (AMD EPYC).", "a reference gas, relaxed in PBEsol in VASP, with its vibrations, 2 runs (2 to 5 atoms): 195 to 223 s each on 16 vCPUs (AMD EPYC).", "a reference gas, relaxed in RPBE in VASP, with its vibrations, 2 runs (2 to 5 atoms): 90 to 269 s each on 16 vCPUs (AMD EPYC, Intel Xeon).", "single points in RPBE in VASP, with Bader charges by critic2, and RPBE's levels on the fine mesh, 4 runs (96 to 97 atoms): 4,874 to 7,474 s each on 32 vCPUs (AMD EPYC).", "a r²SCAN single point in VASP, on the coarse mesh, 4 runs (96 to 97 atoms): 3,938 to 9,297 s each on 16 vCPUs (AMD EPYC, Intel Xeon).", "a PBEsol single point in VASP, on the coarse mesh, 4 runs (96 to 97 atoms): 3,212 to 5,562 s each on 16 vCPUs (AMD EPYC, Intel Xeon).", "a search for forms and paths with the learned potential PET-OMat-S 1.0, which only proposes structures (97 atoms): 271 s on 8 vCPUs (AMD EPYC).", "a search for forms and paths with the learned potential PET-MAD-S 1.6, which only proposes structures (97 atoms): 810 s on 8 vCPUs (Intel Xeon).", "the choice of the next runs, with any further paths from the learned potential PET-OMat-S 1.0, 4 runs: 2 to 3 s each on 4 vCPUs (AMD EPYC, Intel Xeon).", "a RPBE single point in VASP, to screen a proposed structure, 8 runs (97 atoms): 1,776 to 3,531 s each on 16 vCPUs (AMD EPYC, Intel Xeon).", "a RPBE relaxation in VASP, with the guest's force constants (97 atoms): 5,818 s on 32 vCPUs (Intel Xeon).", "a RPBE search for a saddle in VASP, with the guest's force constants and a descent to its ends, 2 runs (97 atoms): 7,577 to 8,718 s each on 32 vCPUs (AMD EPYC).", "a RPBE search for a saddle in VASP, from an elastic band, with the guest's force constants and a descent to its ends (97 atoms): 39,305 s on 32 vCPUs (AMD EPYC)."]}